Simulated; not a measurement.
{"formula": "V2Ru3Pd3", "space_group": "Pmmm", "property": "Bader charges", "method": {"name": "r²SCAN, with Bader's analysis of the density", "program": "our DFT code", "known_error": "In our tests on over 100 crystals, our DFT code's and VASP's mean charges of an element differed by 0.01 e in the median, and by about 0.3 e at most, in perchlorates, where our DFT code's match a calculation with all the electrons."}, "notes": ["Sites are numbered by element in the order of the structure's list, and are given only where an element's atoms differ by 0.05 e or more.", "A Bader charge is not an oxidation state: in a salt it's usually smaller, and in an alloy it also counts how the atoms share the space.", "Our own script averages the atoms' charges, and gives any maximum of the density on a bond between two like atoms of a non-metal or metalloid to those atoms.", "Electrons between the atoms, as in an electride, count as an atom's unless the density has a maximum there."], "structure": {"cell": {"a": 3.798, "b": 3.904, "c": 7.428}, "sites": [["V", "2q", 0, 0, 0.2416], ["Ru", "1b", 0.5, 0, 0], ["Ru", "1d", 0.5, 0, 0.5], ["Ru", "1e", 0, 0.5, 0], ["Pd", "1g", 0, 0.5, 0.5], ["Pd", "2t", 0.5, 0.5, 0.2496]], "relaxed_in": "r²SCAN", "starting_structure": "a guess, made by putting other elements into a known structure and scaling its cell"}, "values": {"mean_charges_e": {"V": 1.23, "Ru": -0.31, "Pd": -0.51}, "charges_of_unlike_sites_e": {"Ru1": -0.35, "Ru2": -0.26, "Ru3": -0.31}, "mean_basin_volumes_Å3": {"V": 9.4, "Ru": 15.3, "Pd": 15.1}}, "ground_state": {"method": "r²SCAN", "program": "our DFT code", "energy_above_hull_meV_per_atom": 113, "magnetic_order": "none"}, "run_times": {"this_property": ["Our DFT code, r²SCAN single point with Bader charges (8 atoms, 800 k-points): 36 s on 4 vCPUs (AMD EPYC)."]}}